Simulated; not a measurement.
{"capacitor": "A film of polar (Pca2₁) HfO₂ (111), 6 cation planes thick, at the polar bulk's lattice, between Ru(0001) electrodes, polarised upwards, with one O vacancy in the outermost layer at the top face", "model": "It's a periodic stack at 0 K, which starts as one domain with abrupt, coherent interfaces, though the search may move their outermost anions. One slab of the electrode joins the film's top to the next image's bottom, which shorts the capacitor. The cell's area is 44.9 Å², each plane has 4 of the film's cations, and the electrodes are strained onto it. Unless a change is named, the film starts stoichiometric, with each face ending in a whole plane of O, one for each outermost cation. Its polar axis is at about 55° to its normal. Polarisation is counted from the cubic fluorite's, with every O kept between its two planes of cations.", "method": "Plane-wave PAW DFT in VASP 6.6.1 at 520 eV, with 4 irreducible k-points, Gaussian smearing of 0.15 eV and no spin. For each face the learned potential PET-MAD proposed structures, from a basin-hopping search of the registry and the outermost atoms' places, at one orientation of the electrode. Where it found several low ones, they were ranked by three DFT steps each, in a film of 4 cation planes whose middle was held as in the bulk. The whole stack's atoms and its third cell vector were then relaxed in r²SCAN+rVV10, with PET-MAD proposing the steps. Every other method is a single point on that structure. In that relaxed stack PET-MAD tried 8 anions to take. After three DFT steps its best starts had 0.01 eV, 0.00 eV, 1.99 eV (from the unrelaxed site), 0.11 eV and 0.01 eV over the one that was relaxed in r²SCAN+rVV10, as a neutral cell. The defect repeats every 45 Å² (2.2×10¹⁴ cm⁻²), with its nearest image 7.1 Å away. A defect can trade electrons with the electrodes, and a charged one is then a sheet of charge, which can cost more than a dilute one would. The O goes to O₂ at 0 K, with no zero-point energy or correction of the molecule's binding. Where atoms took each other's sites, the defect is given where it ended. The emptied site is carried with the cation planes beside it. The bands' shifts are those of the electrostatic potential at the cations. A barrier is the distance from the Fermi level to the film's band edge, extrapolated to its outermost cations along the straight line of the electrostatic potential at its middle's atoms, whose slope is the field. In a polar (001) fluorite that line is fitted with a tail from each face, which falls to 31% a plane, so its field is the one that the middle would have without the faces' distortions. r²SCAN+rVV10's edges are those of a crystal that repeats the film's middle, on a Γ-centred mesh and without spin–orbit coupling. A layer's offset is null where it lacks a fifth or more of the bulk's anions. The outermost layer has the O on both sides of the outermost cations.", "known_errors": "These energies have no measured values to be checked against. Faces of nearly the same energy can have very different barriers, and the search can miss a lower one. Between HfO₂, Hf₀.₅Zr₀.₅O₂ and ZrO₂ on one electrode, beyond the usual shift between those films, 30% of the barriers differed by over 0.25 eV (14% of their mean), and the worst by 2.5 eV, which can reverse the change on switching. So such a difference may come from the face that was found, and not from the film or electrode.", "numerical_checks": "The relaxation took 4 DFT points, and left a largest force of 0.017 eV/Å. A single point with spin ended with no moment over 0.05 µB.", "the_film's_bulk": {"lattice": "stress-free", "atoms_in_its_cell": 12, "that_cell's_r²SCAN+rVV10_edges_A": [5.221, 5.012, 5.035], "angles_deg": [90.0, 90.0, 90.0], "gaps_eV": {"r²SCAN+rVV10": 4.95, "PBEsol": 4.36, "LDA": 4.28, "RPBE": 4.54, "TASK": 5.82, "HSE06": 6.12}, "the_polar_phase's_r²SCAN+rVV10_polarisation_across_the_film_uC_per_cm2": 32.0, "its_PBEsol_optical_permittivity": 5.09}, "the_electrodes": {"crystal": "hcp Ru", "face": "Ru(0001)", "r²SCAN+rVV10_bulk_a_b_c_A": [2.699, 2.699, 4.255], "principal_strains_to_fit_the_film_percent": [2.1, -0.5], "atomic_planes": 6, "atoms_in_its_first_plane": {"Ru": 7}}, "energy_to_make_it_eV": {"r²SCAN+rVV10": 4.19, "PBEsol": 3.83, "LDA": 4.27, "RPBE": 3.42, "the_methods_agree_in_sign": "yes", "PBEsol_on_a_finer_k-mesh": 3.82}, "without_the_defect": {"outcome": "It stays polar, with 108% of the bulk's polarisation across its middle.", "r²SCAN+rVV10_barriers_at_the_bottom_and_top_eV": {"for_electrons": [2.12, 2.32], "for_holes": [2.83, 2.62]}, "r²SCAN+rVV10_upward_field_MV_per_cm": 1.4}, "r²SCAN+rVV10_surroundings": {"the_emptied_site": {"height_above_the_bottom_cation_plane_A": 15.31, "its_nearest_atoms_before_A": "Hf 2.14; Ru 2.18; Hf 2.19; Hf 2.22; O 2.53; O 2.67; O 2.76; O 2.85", "and_after_A": "Hf 2.15; O 2.24; Ru 2.24; Hf 2.28; Hf 2.38; O 2.57; Ru 2.63; O 2.77"}, "electrons_that_the_electrode's_own_atoms_gain_at_the_bottom_and_top_by_Bader": [-0.01, 0.87], "cation_planes_from_the_bottom": {"height_A": [0.0, 2.95, 5.88, 8.82, 11.75, 14.68], "cations'_offset_above_their_layer's_anions_A": [0.16, 0.19, 0.18, 0.18, 0.18, 0.33], "that_offset_in_the_bulk_A": [0.17, 0.17, 0.17, 0.17, 0.17, 0.17], "states_at_the_Fermi_level_per_eV_and_cation": [0.11, 0.0055, 0.00028, 0.00049, 0.0094, 0.19], "cations'_mean_Bader_charge_e": [2.57, 2.66, 2.66, 2.66, 2.66, 2.4], "that_offset_without_the_defect_A": [0.16, 0.18, 0.18, 0.18, 0.18, 0.23], "the_defect's_shift_of_the_bands_against_the_Fermi_level_eV": [0.0, 0.02, 0.05, 0.07, 0.03, 0.12]}}, "r²SCAN+rVV10_structure": {"formula": "O47Hf24Ru42", "cell_A": [[-3.471, 6.199, 0.0], [-7.237, 0.0, 0.0], [1.212, -0.855, 30.688]], "only_these_atoms_are_printed": "those within 4.5 Å of the defect", "the_emptied_site_x_y_z_A": [-6.53, 0.23, 15.31], "atoms_x_y_z_A": "O -5.15 1.30 11.47; Hf -6.97 2.22 11.72; Hf -8.28 5.38 11.80; Hf -4.81 5.46 11.94; O -1.55 1.37 12.61; O -10.08 5.35 12.76; O -3.98 2.92 13.21; O -7.59 6.15 13.70; O -6.57 1.91 13.82; O -4.91 5.61 14.14; O -8.52 3.60 14.19; Hf -3.22 4.22 14.54; Hf -6.75 4.47 14.66; Hf -1.13 1.44 14.70; Hf -4.84 1.47 14.80; O -2.96 2.09 15.28; O -5.06 3.49 15.33; Ru -7.15 5.36 17.29; Ru -5.72 0.86 17.30; Ru -0.97 0.04 17.32; Ru -7.67 2.70 17.33; Ru -2.99 1.81 17.33; Ru -9.65 4.50 17.34; Ru -5.09 3.59 17.36; Ru -7.21 1.20 19.40; Ru -8.65 5.63 19.44"}, "notes_on_the_results": {"doubts": ["At one face or both, the electrode's atoms moved by a median of up to 0.5 Å against the film, so the energy includes its sliding or rearranging."]}, "run_times": ["r²SCAN+rVV10 relaxation of the film's bulk crystal in VASP (12 atoms): 676 s on 32 vCPUs (AMD EPYC).", "r²SCAN+rVV10, PBEsol, LDA, RPBE, TASK band edges of the film's bulk crystal in VASP (12 atoms): 71 s on 32 vCPUs (AMD EPYC).", "HSE06 band edges of the film's bulk crystal in VASP (12 atoms): 1,942 s on 32 vCPUs (AMD EPYC).", "r²SCAN+rVV10 Berry phases and PBEsol optical permittivity of the film's bulk crystal in VASP (12 atoms): 841 s on 32 vCPUs (AMD EPYC).", "r²SCAN+rVV10 relaxation of an electrode's bulk crystal in VASP (2 atoms): 217 s on 16 vCPUs (AMD EPYC).", "r²SCAN+rVV10 relaxation and single points of a molecule in VASP (2 atoms): 313 s on 16 vCPUs (AMD EPYC).", "search for an interface's structure with the learned potential PET-MAD, 2 runs (78 atoms): 423 to 440 s each on 32 vCPUs (AMD EPYC).", "first relaxation of a capacitor with the learned potential PET-MAD, 5 runs (90 to 114 atoms): 12 to 22 s each on 8 vCPUs (AMD EPYC, Intel Xeon).", "r²SCAN+rVV10 relaxation of a capacitor in VASP, with steps from PET-MAD, 10 runs (90 to 114 atoms): 1,089 to 3,644 s each on 32 vCPUs (AMD EPYC, Intel Xeon).", "search for a defect's site with the learned potential PET-MAD, 2 runs (114 atoms): 88 to 104 s each on 32 vCPUs (AMD EPYC, Intel Xeon).", "r²SCAN+rVV10 single point of a capacitor in VASP, with Bader charges by critic2, 2 runs (113 to 114 atoms): 981 to 1,173 s each on 32 vCPUs (AMD EPYC, Intel Xeon).", "PBEsol, LDA, RPBE single points of a capacitor in VASP, 2 runs (113 to 114 atoms): 780 to 890 s each on 32 vCPUs (AMD EPYC, Intel Xeon).", "PBEsol single point of a capacitor in VASP, 2 runs (113 to 114 atoms): 740 to 1,226 s each on 32 vCPUs (AMD EPYC).", "r²SCAN+rVV10 single point of a capacitor with spin in VASP, 2 runs (113 to 114 atoms): 1,724 to 2,853 s each on 32 vCPUs (AMD EPYC, Intel Xeon).", "TASK single point of a capacitor in VASP (114 atoms): 1,049 s on 32 vCPUs (AMD EPYC).", "r²SCAN+rVV10 band edges and Berry phase of a crystal that repeats the film's middle in VASP (12 atoms): 80 s on 32 vCPUs (Intel Xeon)."]}